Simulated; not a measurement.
{"series": "Thermal ALD from Ru(acac)3 and B2H6", "what_changes": "the film or its face", "about": "These values are gathered from the members' own records, and the series may have further members that aren't given here. A pair of members is compared in the methods that have both. The methods disagree on it if two put it in opposite orders, each by more than any stated margin, and it's otherwise too close to tell if one is within that margin. Signs are counted likewise. A percentage is null where the mean size is within the margin. Agreement between methods doesn't show that they're right.", "quantities": [{"quantity": "the lowest temperature at which one dose of the precursor by itself leaves a C atom a nm² in broken ligands, in K", "methods_and_checks": ["Our own mean-field simulations of thermal ALD on one face of the film, every 25 °C from 50 to 650 °C, with rate constants from plane-wave DFT: rev-vdW-DF2's structures and vibrations, and each functional's single points. Doses are 10 Pa of the precursor for 2 s and 100 Pa of each co-reactant for 10 s. optB88-vdW is close kin to rev-vdW-DF2, and RPBE has no dispersion, which can give a molecule a false barrier to landing. The model has only the film's own surface and buries free carbon only where a quantity says so, so it can miss the decomposition that ends a real window. It assumes that by-products never return, so that an uphill cycle can run, that a dose of Si or B limits itself, and that just one layer of a compound film can react in a cycle, and mixes freely. It also assumes that H and a co-reactant's own species don't crowd the precursor's, though in DFT's layers they do. Many windows rest on that, so a note gives rev-vdW-DF2's value with shared crowding where it differs. Each cycle has its own list of steps, whose choice can change a carbon-bearing precursor's growth hundreds of times, and decide whether there is any. A full layer can jam, since a step's products need their whole size in it, which can give a false lack of growth. Growth can be very sensitive to those sizes: making one residue 7% smaller cut one cycle's a hundredfold, and giving fragments that differ only in H their own sizes, in place of one, moved some onsets by over 200 K, in several functionals alike. Growth counts as the film's where it's near its composition, the precursor doesn't go on depositing with its residues, and no one foreign solid stays favoured, with over one atom a nm² of its foreign elements on the face, through all the doses (in unlimited growth, the precursor's) of the last cycle, or of most of the last ones where they swing. One usually is after some dose, so a real film may be impure. Growth doesn't count as self-limited where a longer dose of the precursor, or of a co-reactant with Al or Zn, was found to raise the deposit steeply, to several layers. All four functionals put every checked deposition from a halide, a carbonyl or RuO4 too far uphill, by about half of its enthalpy's mean size, so a lack of growth, or etching, may be false even where they agree. This model missed our pass mark against published processes (70% of each outcome right, and temperatures within 50 K, better than guessing their median and 75% in order). So did an earlier version, whose cases guided its changes. It ran at its own doses, on flat faces, and is fitted to no case, but wasn't built blind to any. Growth counted, self-limited or not, at any temperature that the paper tried, unless one foreign solid stayed favoured. The figures are rev-vdW-DF2's. Its new cases are too few for a pass. Of 6 processes that grew the metal, it grew it in 3, but all of those are just old cases with one more dose. In 6 that grew an oxide or a nitride, it grew no metal, but nothing else either. For 7 precursors, its temperatures of decomposition were a mean 219 K from the published ones (42% of the absolute temperature; +162 K with its sign), or 120 K (23%; +40 K) if their carbon can become graphite, against 85 K for guessing their median. Many of the published ones are only upper bounds, and one is disputed. On the old cases, which are no test of the changes, it grew the metal in 19 of the 24 that did (RPBE in 4, and rev-vdW-DF2 in 2 if every adsorbate crowds every other), and wrongly in 3 of the 11 that didn't. It was off by 78 K (16%; +58 K) in 18 lowest reported temperatures of growth, against 47 K for guessing, and by 267 K (50%; +255 K) in 8 of decomposition, or 126 K (24%; +37 K) with graphite, against 86 K. Temperatures outside 50 to 650 °C count as those ends, and without graphite 9 of the 15 precursors didn't decompose below 650 °C. Most of the processes that grew the metal burn the ligands of Ru, Rh or Ir, and none confirms the model's growth from a chloride, or of a silicide or an aluminide. The model also missed our pass mark on published processes for Co, Cu, Ni, Pt, W and four nitrides, with no silicide or aluminide among them. They were listed beforehand, but the model was then changed after runs on closely related cycles, and a few weren't calculated. In rev-vdW-DF2 it grew the metal in 13 of 15 that did (7 if every adsorbate crowds every other, and 4 in RPBE), though two of those were only a Cu precursor's own decomposition. The count stayed at 13 until more of nitrogen's steps were added, which made it 14, but that came after these results had been seen, so the gain is no test. It grew the metal in just 2 of 12 more that had been set aside as poorer tests. It grew a conducting nitride in 2 of 10 that did, and only from 450 °C. Of 28 that gave an oxide, another nitride or nothing, it wrongly grew the conductor in 11 (4 with that crowding), and nothing in 14. With O₂ or O₃ as the only co-reactant, all 12 processes of Co, Cu, Ni and W really gave oxides, but it gave the metal in 7. It was off by a mean 122 K (23% of the absolute temperature; +89 K with its sign) in 11 lowest reported temperatures of growth, most of all on the nitrides, against 79 K for guessing their median. In 11 temperatures of decomposition, many only bounds and none on Cu or Ni, it was off by 264 K (51%; +264 K), or 135 K (26%; +84 K) with graphite, against 66 K. Those figures count as 650 °C the 2 that didn't grow below that, and the 7 that didn't decompose (1 with graphite)."], "members": [{"member": "Ru(0001)", "note": "None up to 923 K in RPBE. Perhaps lower in rev-vdW-DF2, r²SCAN+rVV10 and optB88-vdW. The precursor's carbon has no sink in the model's main runs, so any that stays shuts the face, and limits the growth by assumption. A lack of deposition by the precursor alone, or a window's upper end, is therefore no sign that it's stable. In the other limit, if its carbon can also become graphite with no barrier, which may be too easy, the precursor alone first goes on depositing at 175 °C in rev-vdW-DF2. Only bare C atoms and chains become graphite, so any other fragments can jam the face, and delay that by over 100 K.", "rev-vdW-DF2": 323.0, "r²SCAN+rVV10": 323.0, "optB88-vdW": 323.0}, {"member": "Ru(10-11)", "note": "Perhaps lower in rev-vdW-DF2, r²SCAN+rVV10, optB88-vdW and RPBE. As the precursor lands, a ligand already lets go of much of its hold on the metal, so its binding includes that, and its first barriers aren't those of the whole molecule. Whether a search finds such a form is partly chance, and can make similar precursors' binding differ by over 2 eV. The precursor's carbon has no sink in the model's main runs, so any that stays shuts the face, and limits the growth by assumption. A lack of deposition by the precursor alone, or a window's upper end, is therefore no sign that it's stable. In the other limit, if its carbon can also become graphite with no barrier, which may be too easy, the precursor alone first goes on depositing at 175 °C in rev-vdW-DF2. Only bare C atoms and chains become graphite, so any other fragments can jam the face, and delay that by over 100 K.", "rev-vdW-DF2": 323.0, "r²SCAN+rVV10": 323.0, "optB88-vdW": 323.0, "RPBE": 323.0}, {"member": "Ru(10-15)", "note": "Perhaps lower in rev-vdW-DF2, r²SCAN+rVV10, optB88-vdW and RPBE. In the model all sites are alike, and each fragment and top has the best place that was found, so on this face every site can act as the step's edge, and the terraces have no paths of their own. As the precursor lands, a ligand already lets go of much of its hold on the metal, so its binding includes that, and its first barriers aren't those of the whole molecule. Whether a search finds such a form is partly chance, and can make similar precursors' binding differ by over 2 eV. The precursor's carbon has no sink in the model's main runs, so any that stays shuts the face, and limits the growth by assumption. A lack of deposition by the precursor alone, or a window's upper end, is therefore no sign that it's stable. In the other limit, if its carbon can also become graphite with no barrier, which may be too easy, the precursor alone first goes on depositing at 250 °C in rev-vdW-DF2. Only bare C atoms and chains become graphite, so any other fragments can jam the face, and delay that by over 100 K.", "rev-vdW-DF2": 323.0, "r²SCAN+rVV10": 323.0, "optB88-vdW": 323.0, "RPBE": 323.0}], "agreement": {"margin": 25.0, "all methods but RPBE": {"on_each_member's_sign": {"agree": 3, "disagree": 0}, "on_each_pair's_order": {"agree": 0, "disagree": 0, "too_close_to_tell": 3}}, "all methods": {"on_each_member's_sign": {"agree": 3, "disagree": 0}, "on_each_pair's_order": {"agree": 0, "disagree": 0, "too_close_to_tell": 3}}, "r²SCAN+rVV10 against rev-vdW-DF2": {"on_each_member's_sign": {"agree": 3, "disagree": 0}, "on_each_pair's_order": {"agree": 0, "disagree": 0, "too_close_to_tell": 3}, "mean_difference": 0.0, "mean_absolute_difference_as_percent_of_the_mean_size": 0.0, "mean_absolute_difference_in_changes_between_members_as_percent_of_their_mean_size": null}, "optB88-vdW against rev-vdW-DF2": {"on_each_member's_sign": {"agree": 3, "disagree": 0}, "on_each_pair's_order": {"agree": 0, "disagree": 0, "too_close_to_tell": 3}, "mean_difference": 0.0, "mean_absolute_difference_as_percent_of_the_mean_size": 0.0, "mean_absolute_difference_in_changes_between_members_as_percent_of_their_mean_size": null}, "RPBE against rev-vdW-DF2": {"on_each_member's_sign": {"agree": 2, "disagree": 0}, "on_each_pair's_order": {"agree": 0, "disagree": 0, "too_close_to_tell": 1}, "mean_difference": 0.0, "mean_absolute_difference_as_percent_of_the_mean_size": 0.0, "mean_absolute_difference_in_changes_between_members_as_percent_of_their_mean_size": null}}}, {"quantity": "the lowest temperature at which the precursor by itself goes on depositing if its carbon can also become graphite with no barrier, in K", "methods_and_checks": ["Our own mean-field simulations of thermal ALD on one face of the film, every 25 °C from 50 to 650 °C, with rate constants from plane-wave DFT: rev-vdW-DF2's structures and vibrations, and each functional's single points. Doses are 10 Pa of the precursor for 2 s and 100 Pa of each co-reactant for 10 s. optB88-vdW is close kin to rev-vdW-DF2, and RPBE has no dispersion, which can give a molecule a false barrier to landing. The model has only the film's own surface and buries free carbon only where a quantity says so, so it can miss the decomposition that ends a real window. It assumes that by-products never return, so that an uphill cycle can run, that a dose of Si or B limits itself, and that just one layer of a compound film can react in a cycle, and mixes freely. It also assumes that H and a co-reactant's own species don't crowd the precursor's, though in DFT's layers they do. Many windows rest on that, so a note gives rev-vdW-DF2's value with shared crowding where it differs. Each cycle has its own list of steps, whose choice can change a carbon-bearing precursor's growth hundreds of times, and decide whether there is any. A full layer can jam, since a step's products need their whole size in it, which can give a false lack of growth. Growth can be very sensitive to those sizes: making one residue 7% smaller cut one cycle's a hundredfold, and giving fragments that differ only in H their own sizes, in place of one, moved some onsets by over 200 K, in several functionals alike. Growth counts as the film's where it's near its composition, the precursor doesn't go on depositing with its residues, and no one foreign solid stays favoured, with over one atom a nm² of its foreign elements on the face, through all the doses (in unlimited growth, the precursor's) of the last cycle, or of most of the last ones where they swing. One usually is after some dose, so a real film may be impure. Growth doesn't count as self-limited where a longer dose of the precursor, or of a co-reactant with Al or Zn, was found to raise the deposit steeply, to several layers. All four functionals put every checked deposition from a halide, a carbonyl or RuO4 too far uphill, by about half of its enthalpy's mean size, so a lack of growth, or etching, may be false even where they agree. This model missed our pass mark against published processes (70% of each outcome right, and temperatures within 50 K, better than guessing their median and 75% in order). So did an earlier version, whose cases guided its changes. It ran at its own doses, on flat faces, and is fitted to no case, but wasn't built blind to any. Growth counted, self-limited or not, at any temperature that the paper tried, unless one foreign solid stayed favoured. The figures are rev-vdW-DF2's. Its new cases are too few for a pass. Of 6 processes that grew the metal, it grew it in 3, but all of those are just old cases with one more dose. In 6 that grew an oxide or a nitride, it grew no metal, but nothing else either. For 7 precursors, its temperatures of decomposition were a mean 219 K from the published ones (42% of the absolute temperature; +162 K with its sign), or 120 K (23%; +40 K) if their carbon can become graphite, against 85 K for guessing their median. Many of the published ones are only upper bounds, and one is disputed. On the old cases, which are no test of the changes, it grew the metal in 19 of the 24 that did (RPBE in 4, and rev-vdW-DF2 in 2 if every adsorbate crowds every other), and wrongly in 3 of the 11 that didn't. It was off by 78 K (16%; +58 K) in 18 lowest reported temperatures of growth, against 47 K for guessing, and by 267 K (50%; +255 K) in 8 of decomposition, or 126 K (24%; +37 K) with graphite, against 86 K. Temperatures outside 50 to 650 °C count as those ends, and without graphite 9 of the 15 precursors didn't decompose below 650 °C. Most of the processes that grew the metal burn the ligands of Ru, Rh or Ir, and none confirms the model's growth from a chloride, or of a silicide or an aluminide. The model also missed our pass mark on published processes for Co, Cu, Ni, Pt, W and four nitrides, with no silicide or aluminide among them. They were listed beforehand, but the model was then changed after runs on closely related cycles, and a few weren't calculated. In rev-vdW-DF2 it grew the metal in 13 of 15 that did (7 if every adsorbate crowds every other, and 4 in RPBE), though two of those were only a Cu precursor's own decomposition. The count stayed at 13 until more of nitrogen's steps were added, which made it 14, but that came after these results had been seen, so the gain is no test. It grew the metal in just 2 of 12 more that had been set aside as poorer tests. It grew a conducting nitride in 2 of 10 that did, and only from 450 °C. Of 28 that gave an oxide, another nitride or nothing, it wrongly grew the conductor in 11 (4 with that crowding), and nothing in 14. With O₂ or O₃ as the only co-reactant, all 12 processes of Co, Cu, Ni and W really gave oxides, but it gave the metal in 7. It was off by a mean 122 K (23% of the absolute temperature; +89 K with its sign) in 11 lowest reported temperatures of growth, most of all on the nitrides, against 79 K for guessing their median. In 11 temperatures of decomposition, many only bounds and none on Cu or Ni, it was off by 264 K (51%; +264 K), or 135 K (26%; +84 K) with graphite, against 66 K. Those figures count as 650 °C the 2 that didn't grow below that, and the 7 that didn't decompose (1 with graphite)."], "members": [{"member": "Ru(0001)", "note": "No temperature can be given in RPBE. The precursor's carbon has no sink in the model's main runs, so any that stays shuts the face, and limits the growth by assumption. A lack of deposition by the precursor alone, or a window's upper end, is therefore no sign that it's stable. In the other limit, if its carbon can also become graphite with no barrier, which may be too easy, the precursor alone first goes on depositing at 175 °C in rev-vdW-DF2. Only bare C atoms and chains become graphite, so any other fragments can jam the face, and delay that by over 100 K.", "rev-vdW-DF2": 448.0, "r²SCAN+rVV10": 498.0, "optB88-vdW": 448.0}, {"member": "Ru(10-11)", "note": "No temperature can be given in RPBE. As the precursor lands, a ligand already lets go of much of its hold on the metal, so its binding includes that, and its first barriers aren't those of the whole molecule. Whether a search finds such a form is partly chance, and can make similar precursors' binding differ by over 2 eV. The precursor's carbon has no sink in the model's main runs, so any that stays shuts the face, and limits the growth by assumption. A lack of deposition by the precursor alone, or a window's upper end, is therefore no sign that it's stable. In the other limit, if its carbon can also become graphite with no barrier, which may be too easy, the precursor alone first goes on depositing at 175 °C in rev-vdW-DF2. Only bare C atoms and chains become graphite, so any other fragments can jam the face, and delay that by over 100 K.", "rev-vdW-DF2": 448.0, "r²SCAN+rVV10": 473.0, "optB88-vdW": 448.0}, {"member": "Ru(10-15)", "note": "No temperature can be given in RPBE. With shared crowding, 548 K. In the model all sites are alike, and each fragment and top has the best place that was found, so on this face every site can act as the step's edge, and the terraces have no paths of their own. As the precursor lands, a ligand already lets go of much of its hold on the metal, so its binding includes that, and its first barriers aren't those of the whole molecule. Whether a search finds such a form is partly chance, and can make similar precursors' binding differ by over 2 eV. The precursor's carbon has no sink in the model's main runs, so any that stays shuts the face, and limits the growth by assumption. A lack of deposition by the precursor alone, or a window's upper end, is therefore no sign that it's stable. In the other limit, if its carbon can also become graphite with no barrier, which may be too easy, the precursor alone first goes on depositing at 250 °C in rev-vdW-DF2. Only bare C atoms and chains become graphite, so any other fragments can jam the face, and delay that by over 100 K.", "rev-vdW-DF2": 523.0, "r²SCAN+rVV10": 548.0, "optB88-vdW": 523.0}], "agreement": {"margin": 25.0, "all methods": {"on_each_member's_sign": {"agree": 3, "disagree": 0}, "on_each_pair's_order": {"agree": 2, "disagree": 0, "too_close_to_tell": 1}}, "r²SCAN+rVV10 against rev-vdW-DF2": {"on_each_member's_sign": {"agree": 3, "disagree": 0}, "on_each_pair's_order": {"agree": 2, "disagree": 0, "too_close_to_tell": 1}, "mean_difference": 33.3, "mean_absolute_difference_as_percent_of_the_mean_size": 7.0, "mean_absolute_difference_in_changes_between_members_as_percent_of_their_mean_size": 33.3}, "optB88-vdW against rev-vdW-DF2": {"on_each_member's_sign": {"agree": 3, "disagree": 0}, "on_each_pair's_order": {"agree": 2, "disagree": 0, "too_close_to_tell": 1}, "mean_difference": 0.0, "mean_absolute_difference_as_percent_of_the_mean_size": 0.0, "mean_absolute_difference_in_changes_between_members_as_percent_of_their_mean_size": 0.0}}}, {"quantity": "the width of the film's window of self-limited growth up to 400 °C, in K (25 for each temperature in it)", "methods_and_checks": ["Our own mean-field simulations of thermal ALD on one face of the film, every 25 °C from 50 to 650 °C, with rate constants from plane-wave DFT: rev-vdW-DF2's structures and vibrations, and each functional's single points. Doses are 10 Pa of the precursor for 2 s and 100 Pa of each co-reactant for 10 s. optB88-vdW is close kin to rev-vdW-DF2, and RPBE has no dispersion, which can give a molecule a false barrier to landing. The model has only the film's own surface and buries free carbon only where a quantity says so, so it can miss the decomposition that ends a real window. It assumes that by-products never return, so that an uphill cycle can run, that a dose of Si or B limits itself, and that just one layer of a compound film can react in a cycle, and mixes freely. It also assumes that H and a co-reactant's own species don't crowd the precursor's, though in DFT's layers they do. Many windows rest on that, so a note gives rev-vdW-DF2's value with shared crowding where it differs. Each cycle has its own list of steps, whose choice can change a carbon-bearing precursor's growth hundreds of times, and decide whether there is any. A full layer can jam, since a step's products need their whole size in it, which can give a false lack of growth. Growth can be very sensitive to those sizes: making one residue 7% smaller cut one cycle's a hundredfold, and giving fragments that differ only in H their own sizes, in place of one, moved some onsets by over 200 K, in several functionals alike. Growth counts as the film's where it's near its composition, the precursor doesn't go on depositing with its residues, and no one foreign solid stays favoured, with over one atom a nm² of its foreign elements on the face, through all the doses (in unlimited growth, the precursor's) of the last cycle, or of most of the last ones where they swing. One usually is after some dose, so a real film may be impure. Growth doesn't count as self-limited where a longer dose of the precursor, or of a co-reactant with Al or Zn, was found to raise the deposit steeply, to several layers. All four functionals put every checked deposition from a halide, a carbonyl or RuO4 too far uphill, by about half of its enthalpy's mean size, so a lack of growth, or etching, may be false even where they agree. This model missed our pass mark against published processes (70% of each outcome right, and temperatures within 50 K, better than guessing their median and 75% in order). So did an earlier version, whose cases guided its changes. It ran at its own doses, on flat faces, and is fitted to no case, but wasn't built blind to any. Growth counted, self-limited or not, at any temperature that the paper tried, unless one foreign solid stayed favoured. The figures are rev-vdW-DF2's. Its new cases are too few for a pass. Of 6 processes that grew the metal, it grew it in 3, but all of those are just old cases with one more dose. In 6 that grew an oxide or a nitride, it grew no metal, but nothing else either. For 7 precursors, its temperatures of decomposition were a mean 219 K from the published ones (42% of the absolute temperature; +162 K with its sign), or 120 K (23%; +40 K) if their carbon can become graphite, against 85 K for guessing their median. Many of the published ones are only upper bounds, and one is disputed. On the old cases, which are no test of the changes, it grew the metal in 19 of the 24 that did (RPBE in 4, and rev-vdW-DF2 in 2 if every adsorbate crowds every other), and wrongly in 3 of the 11 that didn't. It was off by 78 K (16%; +58 K) in 18 lowest reported temperatures of growth, against 47 K for guessing, and by 267 K (50%; +255 K) in 8 of decomposition, or 126 K (24%; +37 K) with graphite, against 86 K. Temperatures outside 50 to 650 °C count as those ends, and without graphite 9 of the 15 precursors didn't decompose below 650 °C. Most of the processes that grew the metal burn the ligands of Ru, Rh or Ir, and none confirms the model's growth from a chloride, or of a silicide or an aluminide. The model also missed our pass mark on published processes for Co, Cu, Ni, Pt, W and four nitrides, with no silicide or aluminide among them. They were listed beforehand, but the model was then changed after runs on closely related cycles, and a few weren't calculated. In rev-vdW-DF2 it grew the metal in 13 of 15 that did (7 if every adsorbate crowds every other, and 4 in RPBE), though two of those were only a Cu precursor's own decomposition. The count stayed at 13 until more of nitrogen's steps were added, which made it 14, but that came after these results had been seen, so the gain is no test. It grew the metal in just 2 of 12 more that had been set aside as poorer tests. It grew a conducting nitride in 2 of 10 that did, and only from 450 °C. Of 28 that gave an oxide, another nitride or nothing, it wrongly grew the conductor in 11 (4 with that crowding), and nothing in 14. With O₂ or O₃ as the only co-reactant, all 12 processes of Co, Cu, Ni and W really gave oxides, but it gave the metal in 7. It was off by a mean 122 K (23% of the absolute temperature; +89 K with its sign) in 11 lowest reported temperatures of growth, most of all on the nitrides, against 79 K for guessing their median. In 11 temperatures of decomposition, many only bounds and none on Cu or Ni, it was off by 264 K (51%; +264 K), or 135 K (26%; +84 K) with graphite, against 66 K. Those figures count as 650 °C the 2 that didn't grow below that, and the 7 that didn't decompose (1 with graphite)."], "members": [{"member": "Ru(0001)", "note": "The precursor's carbon has no sink in the model's main runs, so any that stays shuts the face, and limits the growth by assumption. A lack of deposition by the precursor alone, or a window's upper end, is therefore no sign that it's stable. In the other limit, if its carbon can also become graphite with no barrier, which may be too easy, the precursor alone first goes on depositing at 175 °C in rev-vdW-DF2. Only bare C atoms and chains become graphite, so any other fragments can jam the face, and delay that by over 100 K.", "rev-vdW-DF2": 0.0, "r²SCAN+rVV10": 0.0, "optB88-vdW": 0.0, "RPBE": 0.0}, {"member": "Ru(10-11)", "note": "As the precursor lands, a ligand already lets go of much of its hold on the metal, so its binding includes that, and its first barriers aren't those of the whole molecule. Whether a search finds such a form is partly chance, and can make similar precursors' binding differ by over 2 eV. The precursor's carbon has no sink in the model's main runs, so any that stays shuts the face, and limits the growth by assumption. A lack of deposition by the precursor alone, or a window's upper end, is therefore no sign that it's stable. In the other limit, if its carbon can also become graphite with no barrier, which may be too easy, the precursor alone first goes on depositing at 175 °C in rev-vdW-DF2. Only bare C atoms and chains become graphite, so any other fragments can jam the face, and delay that by over 100 K.", "rev-vdW-DF2": 0.0, "r²SCAN+rVV10": 0.0, "optB88-vdW": 0.0, "RPBE": 0.0}, {"member": "Ru(10-15)", "note": "In the model all sites are alike, and each fragment and top has the best place that was found, so on this face every site can act as the step's edge, and the terraces have no paths of their own. As the precursor lands, a ligand already lets go of much of its hold on the metal, so its binding includes that, and its first barriers aren't those of the whole molecule. Whether a search finds such a form is partly chance, and can make similar precursors' binding differ by over 2 eV. The precursor's carbon has no sink in the model's main runs, so any that stays shuts the face, and limits the growth by assumption. A lack of deposition by the precursor alone, or a window's upper end, is therefore no sign that it's stable. In the other limit, if its carbon can also become graphite with no barrier, which may be too easy, the precursor alone first goes on depositing at 250 °C in rev-vdW-DF2. Only bare C atoms and chains become graphite, so any other fragments can jam the face, and delay that by over 100 K. Near or below the simulated amounts of B*, DFT's layers rebuild the face or react, so their saturation is unsure, and a real face may go on reacting.", "rev-vdW-DF2": 0.0, "r²SCAN+rVV10": 0.0, "optB88-vdW": 0.0, "RPBE": 0.0}], "agreement": {"margin": 25.0, "all methods but RPBE": {"on_each_member's_sign": {"agree": 0, "disagree": 0, "too_close_to_tell": 3}, "on_each_pair's_order": {"agree": 0, "disagree": 0, "too_close_to_tell": 3}}, "all methods": {"on_each_member's_sign": {"agree": 0, "disagree": 0, "too_close_to_tell": 3}, "on_each_pair's_order": {"agree": 0, "disagree": 0, "too_close_to_tell": 3}}, "r²SCAN+rVV10 against rev-vdW-DF2": {"on_each_member's_sign": {"agree": 0, "disagree": 0, "too_close_to_tell": 3}, "on_each_pair's_order": {"agree": 0, "disagree": 0, "too_close_to_tell": 3}, "mean_difference": 0.0, "mean_absolute_difference_as_percent_of_the_mean_size": null, "mean_absolute_difference_in_changes_between_members_as_percent_of_their_mean_size": null}, "optB88-vdW against rev-vdW-DF2": {"on_each_member's_sign": {"agree": 0, "disagree": 0, "too_close_to_tell": 3}, "on_each_pair's_order": {"agree": 0, "disagree": 0, "too_close_to_tell": 3}, "mean_difference": 0.0, "mean_absolute_difference_as_percent_of_the_mean_size": null, "mean_absolute_difference_in_changes_between_members_as_percent_of_their_mean_size": null}, "RPBE against rev-vdW-DF2": {"on_each_member's_sign": {"agree": 0, "disagree": 0, "too_close_to_tell": 3}, "on_each_pair's_order": {"agree": 0, "disagree": 0, "too_close_to_tell": 3}, "mean_difference": 0.0, "mean_absolute_difference_as_percent_of_the_mean_size": null, "mean_absolute_difference_in_changes_between_members_as_percent_of_their_mean_size": null}}}]}